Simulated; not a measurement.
{"series": "Ordered monolayers: R–SH → RS* + ½ H₂; bare Pt(111); 4.28 molecules per nm²", "what_changes": "the tail", "about": "These values are gathered from the members' own records, and the series may have further members that aren't given here. A pair of members is compared in the methods that have both. The methods disagree on it if two put it in opposite orders, each by more than any stated margin, and it's otherwise too close to tell if one is within that margin. Signs are counted likewise. A percentage is null where the mean size is within the margin. Agreement between methods doesn't show that they're right.", "quantities": [{"quantity": "the energy of the equation, per molecule, in eV", "methods_and_checks": ["Plane-wave PAW DFT in VASP 6.6.1, at 0 K with no vibrations. rev-vdW-DF2 relaxed the structures, and r²SCAN+rVV10, optB88-vdW and BEEF-vdW are single points on those. These calculations missed our marks against measured monolayers, as their changes of work function are off by 69 to 87%, mostly too negative, and their energies are unchecked. A second, harder search of 55 random layers found a packing over 0.1 eV lower for 3 of them, by up to 0.3 eV (16%). It moved their changes of work function, which depend strongly on the packing, by about 0.14 eV (12%) on average, and by up to 1.6 eV."], "members": [{"member": "R = ethyl", "rev-vdW-DF2": -1.63, "r²SCAN+rVV10": -1.78, "optB88-vdW": -1.59, "BEEF-vdW": -1.13}, {"member": "R = butyl", "rev-vdW-DF2": -1.79, "r²SCAN+rVV10": -1.94, "optB88-vdW": -1.82, "BEEF-vdW": -1.25}, {"member": "R = phenyl", "rev-vdW-DF2": -1.64, "r²SCAN+rVV10": -1.82, "optB88-vdW": -1.68, "BEEF-vdW": -1.05}, {"member": "R = benzyl", "rev-vdW-DF2": -1.9, "r²SCAN+rVV10": -2.1, "optB88-vdW": -1.96, "BEEF-vdW": -1.25}, {"member": "R = octyl", "rev-vdW-DF2": -2.13, "r²SCAN+rVV10": -2.29, "optB88-vdW": -2.3, "BEEF-vdW": -1.55}, {"member": "R = 11-aminoundecyl", "rev-vdW-DF2": -2.49, "r²SCAN+rVV10": -2.67, "optB88-vdW": -2.79, "BEEF-vdW": -1.8}, {"member": "R = 11-hydroxyundecyl", "rev-vdW-DF2": -2.52, "r²SCAN+rVV10": -2.69, "optB88-vdW": -2.81, "BEEF-vdW": -1.88}, {"member": "R = undecyl", "rev-vdW-DF2": -2.41, "r²SCAN+rVV10": -2.57, "optB88-vdW": -2.68, "BEEF-vdW": -1.79}, {"member": "R = 12,12,12-trifluorododecyl", "rev-vdW-DF2": -2.53, "r²SCAN+rVV10": -2.73, "optB88-vdW": -2.87, "BEEF-vdW": -1.91}, {"member": "R = biphenyl-4-yl", "rev-vdW-DF2": -2.0, "r²SCAN+rVV10": -2.22, "optB88-vdW": -2.18, "BEEF-vdW": -1.23}, {"member": "R = dodecyl", "rev-vdW-DF2": -2.5, "r²SCAN+rVV10": -2.67, "optB88-vdW": -2.81, "BEEF-vdW": -1.85}, {"member": "R = octadecyl", "rev-vdW-DF2": -3.01, "r²SCAN+rVV10": -3.2, "optB88-vdW": -3.53, "BEEF-vdW": -2.21}], "agreement": {"margin": 0.1, "all methods": {"on_each_member's_sign": {"agree": 12, "disagree": 0}, "on_each_pair's_order": {"agree": 51, "disagree": 0, "too_close_to_tell": 15}}, "r²SCAN+rVV10 against rev-vdW-DF2": {"on_each_member's_sign": {"agree": 12, "disagree": 0}, "on_each_pair's_order": {"agree": 55, "disagree": 0, "too_close_to_tell": 11}, "mean_difference": -0.178, "mean_absolute_difference_as_percent_of_the_mean_size": 8.0, "mean_absolute_difference_in_changes_between_members_as_percent_of_their_mean_size": 5.1}, "optB88-vdW against rev-vdW-DF2": {"on_each_member's_sign": {"agree": 12, "disagree": 0}, "on_each_pair's_order": {"agree": 56, "disagree": 0, "too_close_to_tell": 10}, "mean_difference": -0.206, "mean_absolute_difference_as_percent_of_the_mean_size": 9.6, "mean_absolute_difference_in_changes_between_members_as_percent_of_their_mean_size": 37.8}, "BEEF-vdW against rev-vdW-DF2": {"on_each_member's_sign": {"agree": 12, "disagree": 0}, "on_each_pair's_order": {"agree": 52, "disagree": 0, "too_close_to_tell": 14}, "mean_difference": 0.637, "mean_absolute_difference_as_percent_of_the_mean_size": 28.8, "mean_absolute_difference_in_changes_between_members_as_percent_of_their_mean_size": 19.8}}}, {"quantity": "the change of work function, in eV", "methods_and_checks": ["Plane-wave PAW DFT in VASP 6.6.1, at 0 K with no vibrations. rev-vdW-DF2 relaxed the structures, and r²SCAN+rVV10, optB88-vdW and BEEF-vdW are single points on those. These calculations missed our marks against measured monolayers, as their changes of work function are off by 69 to 87%, mostly too negative, and their energies are unchecked. A second, harder search of 55 random layers found a packing over 0.1 eV lower for 3 of them, by up to 0.3 eV (16%). It moved their changes of work function, which depend strongly on the packing, by about 0.14 eV (12%) on average, and by up to 1.6 eV."], "members": [{"member": "R = ethyl", "rev-vdW-DF2": -2.27, "r²SCAN+rVV10": -2.26, "optB88-vdW": -2.23, "BEEF-vdW": -2.08}, {"member": "R = butyl", "rev-vdW-DF2": -2.24, "r²SCAN+rVV10": -2.22, "optB88-vdW": -2.2, "BEEF-vdW": -2.07}, {"member": "R = phenyl", "rev-vdW-DF2": -2.23, "r²SCAN+rVV10": -2.23, "optB88-vdW": -2.18, "BEEF-vdW": -2.05}, {"member": "R = benzyl", "rev-vdW-DF2": -2.21, "r²SCAN+rVV10": -2.19, "optB88-vdW": -2.16, "BEEF-vdW": -2.04}, {"member": "R = octyl", "rev-vdW-DF2": -2.24, "r²SCAN+rVV10": -2.21, "optB88-vdW": -2.18, "BEEF-vdW": -2.06}, {"member": "R = 11-aminoundecyl", "rev-vdW-DF2": -2.5, "r²SCAN+rVV10": -2.49, "optB88-vdW": -2.46, "BEEF-vdW": -2.32}, {"member": "R = 11-hydroxyundecyl", "rev-vdW-DF2": -2.23, "r²SCAN+rVV10": -2.22, "optB88-vdW": -2.19, "BEEF-vdW": -2.06}, {"member": "R = undecyl", "rev-vdW-DF2": -2.28, "r²SCAN+rVV10": -2.26, "optB88-vdW": -2.25, "BEEF-vdW": -2.12}, {"member": "R = 12,12,12-trifluorododecyl", "rev-vdW-DF2": -0.5, "r²SCAN+rVV10": -0.46, "optB88-vdW": -0.45, "BEEF-vdW": -0.31}, {"member": "R = biphenyl-4-yl", "rev-vdW-DF2": -2.28, "r²SCAN+rVV10": -2.27, "optB88-vdW": -2.22, "BEEF-vdW": -2.1}, {"member": "R = dodecyl", "rev-vdW-DF2": -2.2, "r²SCAN+rVV10": -2.18, "optB88-vdW": -2.17, "BEEF-vdW": -2.04}, {"member": "R = octadecyl", "rev-vdW-DF2": -2.26, "r²SCAN+rVV10": -2.24, "optB88-vdW": -2.22, "BEEF-vdW": -2.09}], "agreement": {"margin": 0.3, "all methods": {"on_each_member's_sign": {"agree": 12, "disagree": 0}, "on_each_pair's_order": {"agree": 11, "disagree": 0, "too_close_to_tell": 55}}, "r²SCAN+rVV10 against rev-vdW-DF2": {"on_each_member's_sign": {"agree": 12, "disagree": 0}, "on_each_pair's_order": {"agree": 11, "disagree": 0, "too_close_to_tell": 55}, "mean_difference": 0.0175, "mean_absolute_difference_as_percent_of_the_mean_size": 0.8, "mean_absolute_difference_in_changes_between_members_as_percent_of_their_mean_size": 3.3}, "optB88-vdW against rev-vdW-DF2": {"on_each_member's_sign": {"agree": 12, "disagree": 0}, "on_each_pair's_order": {"agree": 11, "disagree": 0, "too_close_to_tell": 55}, "mean_difference": 0.0442, "mean_absolute_difference_as_percent_of_the_mean_size": 2.1, "mean_absolute_difference_in_changes_between_members_as_percent_of_their_mean_size": 3.2}, "BEEF-vdW against rev-vdW-DF2": {"on_each_member's_sign": {"agree": 12, "disagree": 0}, "on_each_pair's_order": {"agree": 11, "disagree": 0, "too_close_to_tell": 55}, "mean_difference": 0.175, "mean_absolute_difference_as_percent_of_the_mean_size": 8.3, "mean_absolute_difference_in_changes_between_members_as_percent_of_their_mean_size": 3.2}}}]}